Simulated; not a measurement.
{"material": "P6₃/mmc Pr(0001) on Fm-3m CaO(100)", "family": "metals on semiconductors and insulators", "design": {"substrate": "CaO", "film": "Pr", "fit": 1}, "method": "One abrupt interface between two stoichiometric slabs in vacuum, at 0 K, with the film strained to the substrate. Indices are on the axes of each space group's standard setting. Each crystal was relaxed beforehand in r²SCAN+rVV10 in VASP. The learned potential PET-MAD ranked its faces and endings, and with D3 chose the arrangement, and but for magnetic metals and some other magnets set the film's thinning and inner displacements and each slab's far face, which DFT holds as they are. r²SCAN+rVV10 in our DFT code (PAW, 480 eV, dipole correction) relaxed up to 6 Å on each side of the interface, and the same atoms of each slab alone, for up to three pairs of endings. The values are those of the pair with the highest work of separation less the cost of its two cuts, which is the potential's less what the bare slabs gain in DFT. Band edges are those of the unstrained bulk crystals in HSE06, plus any spin–orbit shift from r²SCAN in VASP, lined up by the atoms' potentials in each slab's middle, and followed to the interface along any field there.", "check_against_measurements": {"summary": "The barriers were compared with published measurements on 249 pairs, whatever face was measured and with a pair's two barriers related by its measured gap, and were 0.45 eV off for electrons and 0.53 for holes (root mean square), with the largest misses on wide gaps. Their differences between two substrates under one metal beat predicting none, though for electrons only narrowly without the gaps of over 5 eV, but those between two metals on one substrate didn't: they were 0.44 eV off against 0.38, though 70% of those measured at 0.2 eV or more had the right sign. The works were compared with those of 62 pairs, mostly from liquid drops on ceramics or glass and then raised by 28% (the median by which the solid metals' calculated surface energies exceed their liquids' measured surface tensions), and were 0.76 J/m² too high on average, most of all on nitrides, SiC and diamond, and their differences were worse than predicting none (1.04 against 0.54 J/m²). The dipole is unchecked. Where two metals' barriers were calculated to differ by 0.65 eV or more, the measured difference was typically a third of that, so a ranking of metals is the calculation's, and may not hold in real contacts. The 25 electron barriers that were calculated at 0.6 eV or less, with 1.5 eV or more for holes, were 0.5 eV too low on average. About a fifth of the library was added after this comparison: most of its magnets, ordered alloys and semimetals, every crystal of over 24 atoms, and those with Pr, Nd or a noble gas. Eleven electron barriers with those metals, seven of them Cr's, were then 0.77 eV off, or 0.43 without Cr on BN, which was 2.2 eV too low. Three more were stopped unfinished.", "properties": {"electron barrier": {"bar": "missed, with an error in a change of substrate of 0.63 eV, against a bar of 0.40 and 1.31 for predicting no change", "least_change_taken_as_resolved": "0.65 eV"}, "hole barrier": {"bar": "missed, with an error in a change of substrate of 0.80 eV, against a bar of 0.40 and 1.71 for predicting no change", "least_change_taken_as_resolved": "0.8 eV"}}, "failed": {"a barrier's change between two metals on one substrate": "an error of 0.44 eV, against a bar of 0.40 and 0.38 for predicting no change", "work of separation": "an error in a change of 1.04 J/m², against a bar of 0.45 and 0.54 for predicting no change"}}, "known_limit": "Against measurements of liquid metals on crystals with a gap, this method's works of separation did worse than predicting no change. They are those of ideal, clean faces, and can be many times the measured ones, above all on diamond, SiC and nitrides. Our DFT code often warns that a k-mesh, which is shifted off Γ, lacks the crystal's symmetry. For 107 bulk crystals with that warning, the HSE06 gaps were within 0.1 eV of VASP's. Its effect on the slabs is untested.", "warnings": ["The 4f electrons of Pr are held in the core, as for a trivalent atom, by pslibrary's PAW files with an added f projector that was set by agreement with VASP.", "Nothing tests how far the two crystals would react in time, or whether this interface could be grown. Other faces, endings or oxygen contents can give very different values."], "caution": "Some of these results are doubtful; see the notes after them.", "substrate": {"formula": "CaO", "space_group": "Fm-3m", "lattice_lengths_A": [4.793, 4.793, 4.793], "face": "(100)", "cells_in_the_ending": 1, "outer_planes_before_relaxing": "CaO, CaO at 2.4 Å", "on_the_relaxed_bare_face": "each element's outermost atom lies at a depth of 0.0 Å for Ca and 0.0 Å for O", "hse06_gap_eV": 5.31, "r2scan_rvv10_gap_without_spin_orbit_coupling_eV": 4.16, "spin_orbit_coupling_included": false, "bare_ionisation_energy_eV": 5.2, "bare_electron_affinity_eV": -0.12}, "film": {"formula": "Pr", "space_group": "P6_3/mmc", "lattice_lengths_A": [3.727, 3.727, 11.948], "face": "(0001)", "cells_in_the_ending": 1, "outer_planes_before_relaxing": "Pr, Pr at 3.0 Å", "note": "The lattice lengths are the unstrained crystal's, and the bare levels the strained film's.", "bare_work_function_eV": 3.25}, "fit": "7 cells of Pr(0001) on 8 of CaO(100), with [1-100] along [011], in 91.9 Å² and 156 atoms; the film is strained by +5.0% and +3.9% in the plane and −3.9% along its normal", "values": {"electron_barrier_eV": 1.02, "hole_barrier_eV": 4.29, "work_of_separation_J_per_m2": 0.76, "shortest_distance_across_A": 2.57, "interface_dipole_eV": 2.35}, "standard_errors": {}, "definitions": {"electron_barrier_eV": "The substrate's conduction edge less the Fermi level.", "hole_barrier_eV": "The Fermi level less the substrate's valence edge.", "work_of_separation_J_per_m2": "The energy to part the interface into two relaxed slabs, with the film still strained.", "shortest_distance_across_A": "The shortest distance between an atom of the substrate and one of the film.", "interface_dipole_eV": "How far joining raises the film's levels against the substrate's, from where a common vacuum level puts them."}, "search": ["the learned potential PET-MAD, with D3's dispersion, relaxed 32 placings, and has a work of separation of 0.85 J/m² for this one", "CaO ends, before relaxing and in one cell of its face, in CaO, CaO at 2.4 Å", "Pr ends, before relaxing and in one cell of its face, in Pr, Pr at 3.0 Å", "the potential has no spin, and was given La in place of Pr"], "other_endings": [], "bonding": "shortest distance across 2.57 Å (Pr–O, the film's atom first); contacts within 1.17 times their covalent radii and 0.7 Å of both atoms' shortest: Pr–O 7.6 per nm² at 2.57–3.10 Å, Pr–Ca 4.4 per nm² at 3.42–3.57 Å", "structure": {"cell_A": [[-6.778, 0.0, 0.0], [-3.389, -13.557, 0.0], [0.0, 0.0, 40.96]], "symbols": "Ca O Ca O Ca O Ca O Ca O Ca O Ca O Ca O Ca O Ca O Ca O Ca O Ca O Ca O Ca O Ca O Ca O Ca O Ca O Ca O Ca O Ca O Ca O Ca O Ca O Ca O Ca O Ca O Ca O Ca O Ca O Ca O Ca O Ca O Ca O Ca O Ca O Ca O Ca O Ca O Ca O Ca O Ca O Ca O Ca O Ca O Ca O Ca O Ca O Ca O Ca O Ca O Ca O Ca O Ca O Ca O Ca O Ca O Ca O Ca O Ca O Ca O Ca O Ca O Pr Pr Pr Pr Pr Pr Pr Pr Pr Pr Pr Pr Pr Pr Pr Pr Pr Pr Pr Pr Pr Pr Pr Pr Pr Pr Pr Pr", "substrate_atoms": 128, "positions_from_the_learned_potential_A": [[-5.08, -8.48, 6.53], [-6.78, -10.17, 6.56], [-6.78, -10.17, 8.9], [-5.08, -8.47, 8.91], [-5.08, -8.47, 11.29], [-6.78, -10.17, 11.29], [-6.78, -10.17, 13.68], [-5.08, -8.47, 13.68], [-5.08, -8.47, 16.08], [-6.78, -10.17, 16.08], [-6.78, -10.17, 18.48], [-5.08, -8.47, 18.48], [-5.08, -8.46, 20.85], [-6.76, -10.16, 20.86], [-6.8, -10.18, 23.2], [-5.09, -8.46, 23.32], [-5.08, -5.09, 6.53], [-6.78, -6.78, 6.56], [-6.78, -6.78, 8.9], [-5.08, -5.08, 8.91], [-5.08, -5.08, 11.29], [-6.78, -6.78, 11.29], [-6.78, -6.78, 13.68], [-5.08, -5.08, 13.68], [-5.08, -5.08, 16.08], [-6.78, -6.78, 16.08], [-6.78, -6.78, 18.48], [-5.08, -5.08, 18.48], [-5.08, -5.08, 20.88], [-6.77, -6.77, 20.9], [-6.79, -6.82, 23.26], [-5.08, -5.03, 23.35], [-5.08, -1.7, 6.53], [-6.78, -3.39, 6.56], [-6.78, -3.39, 8.9], [-5.08, -1.69, 8.91], [-5.08, -1.69, 11.29], [-6.78, -3.39, 11.29], [-6.78, -3.39, 13.68], [-5.08, -1.69, 13.68], [-5.08, -1.69, 16.08], [-6.78, -3.39, 16.08], [-6.78, -3.39, 18.48], [-5.08, -1.69, 18.48], [-5.08, -1.69, 20.86], [-6.78, -3.39, 20.91], [-6.78, -3.36, 23.26], [-5.08, -1.61, 23.29], [-8.47, -8.48, 6.53], [-3.39, -10.17, 6.56], [-3.39, -10.17, 8.9], [-8.47, -8.47, 8.91], [-8.47, -8.47, 11.29], [-3.39, -10.17, 11.29], [-3.39, -10.17, 13.68], [-8.47, -8.47, 13.68], [-8.47, -8.47, 16.08], [-3.39, -10.17, 16.08], [-3.39, -10.17, 18.48], [-8.47, -8.47, 18.48], [-8.47, -8.47, 20.84], [-3.41, -10.17, 20.87], [-3.35, -10.18, 23.22], [-8.47, -8.53, 23.17], [-1.69, -5.09, 6.53], [-3.39, -6.78, 6.56], [-3.39, -6.78, 8.9], [-1.7, -5.08, 8.91], [-1.69, -5.08, 11.29], [-3.39, -6.78, 11.29], [-3.39, -6.78, 13.68], [-1.69, -5.08, 13.68], [-1.69, -5.08, 16.08], [-3.39, -6.78, 16.08], [-3.39, -6.78, 18.48], [-1.69, -5.08, 18.48], [-1.7, -5.09, 20.88], [-3.4, -6.77, 20.92], [-3.37, -6.82, 23.29], [-1.69, -5.13, 23.34], [-1.69, -1.7, 6.53], [-3.39, -3.39, 6.56], [-3.39, -3.39, 8.9], [-1.7, -1.69, 8.91], [-1.69, -1.69, 11.29], [-3.39, -3.39, 11.29], [-3.39, -3.39, 13.68], [-1.69, -1.69, 13.68], [-1.69, -1.69, 16.08], [-3.39, -3.39, 16.08], [-3.39, -3.39, 18.48], [-1.69, -1.69, 18.48], [-1.7, -1.7, 20.86], [-3.39, -3.39, 20.93], [-3.38, -3.37, 23.3], [-1.69, -1.71, 23.3], [-5.08, -11.86, 6.53], [-3.39, -0.0, 6.56], [-3.39, -0.0, 8.9], [-5.08, -11.86, 8.91], [-5.08, -11.86, 11.29], [-3.39, 0.0, 11.29], [-3.39, 0.0, 13.68], [-5.08, -11.86, 13.68], [-5.08, -11.86, 16.08], [-3.39, 0.0, 16.08], [-3.39, 0.0, 18.48], [-5.08, -11.86, 18.48], [-5.08, -11.86, 20.82], [-3.37, -0.01, 20.87], [-6.78, -13.53, 23.2], [-5.09, -11.86, 23.35], [-8.47, -11.86, 6.53], [-6.78, -0.0, 6.56], [-6.78, -0.0, 8.9], [-8.47, -11.86, 8.91], [-8.47, -11.86, 11.29], [-10.17, -13.56, 11.29], [-10.17, -13.56, 13.68], [-8.47, -11.86, 13.68], [-8.47, -11.86, 16.08], [-10.17, -13.56, 16.08], [-6.78, 0.0, 18.48], [-8.47, -11.86, 18.48], [-8.47, -11.86, 20.81], [-0.02, -0.01, 20.87], [-3.38, -13.52, 23.19], [-8.47, -11.87, 23.08], [-0.83, -0.34, 34.43], [-5.35, -0.35, 31.74], [-6.93, -2.37, 28.69], [-5.1, -0.92, 26.03], [-4.22, -2.27, 34.43], [-1.96, -2.29, 31.74], [-3.48, -3.84, 28.61], [-1.55, -1.81, 26.01], [-4.22, -6.15, 34.43], [-1.96, -6.16, 31.74], [-3.41, -7.78, 28.65], [-1.52, -5.49, 26.06], [-7.6, -4.21, 34.43], [-5.35, -4.22, 31.74], [-6.94, -6.3, 28.67], [-5.18, -4.76, 26.0], [-4.22, -10.02, 34.43], [-8.74, -10.03, 31.74], [-3.41, -11.88, 28.57], [-8.3, -9.43, 26.28], [-7.6, -8.08, 34.43], [-5.35, -8.1, 31.74], [-6.71, -9.96, 28.96], [-5.15, -8.43, 25.97], [-7.6, -11.96, 34.43], [-5.35, -11.97, 31.74], [-3.38, -0.13, 28.74], [-5.13, -11.84, 25.93]], "relaxed_positions_A": [[-5.08, -8.48, 6.53], [-6.78, -10.17, 6.56], [-6.78, -10.17, 8.9], [-5.08, -8.47, 8.91], [-5.08, -8.47, 11.29], [-6.78, -10.17, 11.29], [-6.78, -10.17, 13.68], [-5.08, -8.47, 13.68], [-5.08, -8.47, 16.08], [-6.78, -10.17, 16.08], [-6.78, -10.17, 18.48], [-5.08, -8.47, 18.48], [-5.08, -8.47, 20.87], [-6.76, -10.16, 20.83], [-6.81, -10.18, 23.17], [-5.08, -8.47, 23.27], [-5.08, -5.09, 6.53], [-6.78, -6.78, 6.56], [-6.78, -6.78, 8.9], [-5.08, -5.08, 8.91], [-5.08, -5.08, 11.29], [-6.78, -6.78, 11.29], [-6.78, -6.78, 13.68], [-5.08, -5.08, 13.68], [-5.08, -5.08, 16.08], [-6.78, -6.78, 16.08], [-6.78, -6.78, 18.48], [-5.08, -5.08, 18.48], [-5.08, -5.08, 20.89], [-6.78, -6.77, 20.88], [-6.79, -6.82, 23.25], [-5.09, -5.04, 23.33], [-5.08, -1.7, 6.53], [-6.78, -3.39, 6.56], [-6.78, -3.39, 8.9], [-5.08, -1.69, 8.91], [-5.08, -1.69, 11.29], [-6.78, -3.39, 11.29], [-6.78, -3.39, 13.68], [-5.08, -1.69, 13.68], [-5.08, -1.69, 16.08], [-6.78, -3.39, 16.08], [-6.78, -3.39, 18.48], [-5.08, -1.69, 18.48], [-5.09, -1.69, 20.87], [-6.78, -3.39, 20.89], [-6.78, -3.37, 23.26], [-5.08, -1.63, 23.3], [-8.47, -8.48, 6.53], [-3.39, -10.17, 6.56], [-3.39, -10.17, 8.9], [-8.47, -8.47, 8.91], [-8.47, -8.47, 11.29], [-3.39, -10.17, 11.29], [-3.39, -10.17, 13.68], [-8.47, -8.47, 13.68], [-8.47, -8.47, 16.08], [-3.39, -10.17, 16.08], [-3.39, -10.17, 18.48], [-8.47, -8.47, 18.48], [-8.48, -8.47, 20.85], [-3.41, -10.17, 20.85], [-3.36, -10.19, 23.23], [-8.49, -8.53, 23.19], [-1.69, -5.09, 6.53], [-3.39, -6.78, 6.56], [-3.39, -6.78, 8.9], [-1.7, -5.08, 8.91], [-1.69, -5.08, 11.29], [-3.39, -6.78, 11.29], [-3.39, -6.78, 13.68], [-1.69, -5.08, 13.68], [-1.69, -5.08, 16.08], [-3.39, -6.78, 16.08], [-3.39, -6.78, 18.48], [-1.69, -5.08, 18.48], [-1.7, -5.09, 20.89], [-3.39, -6.77, 20.89], [-3.38, -6.82, 23.28], [-1.7, -5.13, 23.31], [-1.69, -1.7, 6.53], [-3.39, -3.39, 6.56], [-3.39, -3.39, 8.9], [-1.7, -1.69, 8.91], [-1.69, -1.69, 11.29], [-3.39, -3.39, 11.29], [-3.39, -3.39, 13.68], [-1.69, -1.69, 13.68], [-1.69, -1.69, 16.08], [-3.39, -3.39, 16.08], [-3.39, -3.39, 18.48], [-1.69, -1.69, 18.48], [-1.69, -1.7, 20.87], [-3.39, -3.39, 20.9], [-3.38, -3.38, 23.28], [-1.69, -1.71, 23.28], [-5.08, -11.86, 6.53], [-3.39, -0.0, 6.56], [-3.39, -0.0, 8.9], [-5.08, -11.86, 8.91], [-5.08, -11.86, 11.29], [-3.39, 0.0, 11.29], [-3.39, 0.0, 13.68], [-5.08, -11.86, 13.68], [-5.08, -11.86, 16.08], [-3.39, 0.0, 16.08], [-3.39, 0.0, 18.48], [-5.08, -11.86, 18.48], [-5.08, -11.86, 20.84], [-3.37, -0.01, 20.85], [-6.79, -13.53, 23.18], [-5.1, -11.86, 23.33], [-8.47, -11.86, 6.53], [-6.78, -0.0, 6.56], [-6.78, -0.0, 8.9], [-8.47, -11.86, 8.91], [-8.47, -11.86, 11.29], [-10.17, -13.56, 11.29], [-10.17, -13.56, 13.68], [-8.47, -11.86, 13.68], [-8.47, -11.86, 16.08], [-10.17, -13.56, 16.08], [-6.78, 0.0, 18.48], [-8.47, -11.86, 18.48], [-8.48, -11.86, 20.82], [-0.02, -0.01, 20.86], [-3.37, -13.51, 23.22], [-8.47, -11.87, 23.07], [-0.97, -0.24, 34.47], [-5.49, -0.25, 31.78], [-6.77, -2.41, 28.84], [-5.02, -1.01, 26.02], [-4.36, -2.18, 34.47], [-2.1, -2.19, 31.78], [-3.4, -3.8, 28.72], [-1.62, -1.81, 25.98], [-4.36, -6.05, 34.47], [-2.1, -6.06, 31.78], [-3.38, -7.71, 28.74], [-1.62, -5.45, 26.03], [-7.75, -4.11, 34.47], [-5.49, -4.12, 31.78], [-6.79, -6.3, 28.82], [-5.1, -4.8, 25.98], [-4.36, -9.92, 34.47], [-8.88, -9.93, 31.78], [-3.26, -11.87, 28.62], [-8.32, -9.33, 26.18], [-7.75, -7.99, 34.47], [-5.49, -8.0, 31.78], [-6.59, -9.98, 29.0], [-5.16, -8.42, 25.96], [-7.75, -11.86, 34.47], [-5.49, -11.87, 31.78], [-3.25, -0.15, 28.88], [-5.28, -11.84, 25.89]], "largest_force_eV_per_A": 0.212}, "notes_on_the_results": {"warnings": ["The slab of CaO carries a field, by which its levels are put 0.24 eV lower at the interface than in its middle. The values are less sure for that.", "In the joined cell, through much of the slab of Pr, some distances between neighbours have changed by about 0.3 Å beyond any strain, so it may no longer have the structure that is named.", "Relaxation hadn't settled in the joined cell (0.21 eV/Å)."]}, "run_times": ["structure search with the learned potential PET-MAD and D3 (156 atoms): 141 s on 16 vCPUs (Intel Xeon).", "r²SCAN+rVV10 potentials and edges of a bulk crystal in our DFT code (2 atoms): 4 s on 16 vCPUs (AMD EPYC).", "HSE06 band edges of a bulk crystal in our DFT code (2 atoms): 9 s on 16 vCPUs (AMD EPYC).", "r²SCAN+rVV10 relaxation of a slab in our DFT code, 4 runs (28 to 156 atoms): 338 to 10,375 s each on 16 vCPUs (AMD EPYC, Intel Xeon).", "r²SCAN+rVV10 single point of a slab in our DFT code (156 atoms): 3,798 s on 60 vCPUs (Intel Xeon).", "r²SCAN+rVV10 relaxation of a slab in our DFT code (128 atoms): 100 s on 16 vCPUs (AMD EPYC).", "r²SCAN+rVV10 single point of a slab in our DFT code (128 atoms): 115 s on 16 vCPUs (AMD EPYC).", "r²SCAN+rVV10 single point of a slab in our DFT code (28 atoms): 302 s on 16 vCPUs (Intel Xeon)."]}